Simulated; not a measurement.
{"formula": "Ba2InSe4", "space_group": "P-1", "property": "band gap", "method": {"name": "HSE06, without phonons or spin–orbit coupling, but for the values that name the coupling", "program": "dft", "known_error": "In our tests on 150 semiconductors to which it gave 1 to 4 eV, HSE06 missed the measured gap by 0.3 eV on average, and was up to about 1 eV too narrow in ionic ones."}, "notes": ["Coordinates of k are in the reciprocal axes of the conventional cell."], "structure": {"cell": {"a": 6.481, "b": 10.433, "c": 13.506, "alpha": 104.48, "beta": 90.32, "gamma": 91.04}, "sites": [["Ba", "2i", 0.2386, 0.0791, 0.379], ["Ba", "2i", 0.2549, 0.433, 0.1101], ["Ba", "2i", 0.2554, 0.6219, 0.4769], ["Ba", "2i", 0.2583, 0.8925, 0.85], ["In", "2i", 0.1586, 0.8032, 0.1082], ["In", "2i", 0.3278, 0.206, 0.6971], ["Se", "2i", 0.0641, 0.3522, 0.312], ["Se", "2i", 0.2396, 0.3372, 0.5699], ["Se", "2i", 0.2447, 0.2198, 0.8852], ["Se", "2i", 0.2434, 0.0433, 0.1133], ["Se", "2i", 0.2467, 0.6266, 0.9466], ["Se", "2i", 0.2627, 0.9556, 0.6051], ["Se", "2i", 0.2672, 0.7455, 0.2781], ["Se", "2i", 0.4329, 0.3512, 0.3115]], "relaxed_in": "r²SCAN+rVV10", "starting_structure": "a guess, made by putting other elements into another crystal's structure, and relaxing or resizing it with learned potentials"}, "values": {"band_gap_eV": 1.99, "gap_type": "direct", "valence_top_at": "zone-boundary point k = (0.5, 0, 0)", "conduction_bottom_at": "zone-boundary point k = (0.5, 0, 0)", "least_direct_gap_eV": 1.99, "band_gap_with_spin_orbit_eV": 1.96}, "ground_state": {"method": "r²SCAN+rVV10", "program": "dft", "energy_above_hull_meV_per_atom": 2, "band_gap_eV": 1.37, "magnetic_order": "none"}, "notes_on_the_results": {"notes": ["The valence bands are as high at the zone-boundary point k = (0.5, 0, −0.5), to within 0.01 eV.", "The gap with spin–orbit coupling is HSE06's, less the 0.03 eV that the coupling takes from the gap in r²SCAN on this structure."]}, "run_times": {"this_property": ["HSE06 single point with band energies (28 atoms, 8 k-points, bands at 4 k-points): 52 s on 32 vCPUs (AMD EPYC).", "r²SCAN single point, 2 runs (28 atoms): 9 s (12 k-points) and 20 s (48 k-points) on 16 vCPUs (AMD EPYC).", "r²SCAN single point with band energies, 2 runs (28 atoms, 12 k-points): 23 s (bands at 29 k-points) and 51 s (bands at 87 k-points) on 16 vCPUs.", "r²SCAN+SOC single point with band energies (28 atoms, 12 k-points, with a search for the band edges over many further k-points): 95 s on 16 vCPUs (AMD EPYC).", "Together these used 81 vCPU-minutes.", "Of these, the runs added for a study of the band edges with spin–orbit coupling (methods run: r²SCAN, r²SCAN+SOC) used 53 vCPU-minutes.", "A calculation may also rest on runs that weren't added for it."]}}